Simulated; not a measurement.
{"series": "Reactions of MoOCl4 in the gas: addition at Mo–O", "what_changes": "the other molecule", "about": "These values are gathered from the members' own records, and the series may have further members that aren't given here. A pair of members is compared in the methods that have both. The methods disagree on it if two put it in opposite orders, each by more than any stated margin, and it's otherwise too close to tell if one is within that margin. Signs are counted likewise. A percentage is null where the mean size is within the margin. Agreement between methods doesn't show that they're right.", "quantities": [{"quantity": "the reaction's enthalpy at 298 K, in kJ/mol", "methods_and_checks": ["Single points in def2-TZVPD in PySCF, on ωB97X-D3(BJ) structures (or in a few cases ωB97X-V's) that the learned potential OrbMol-v2 proposed, with harmonic thermal terms. Each is one reaction of free molecules in the gas, which was listed by rule, and the pair may react faster in another way. Against measurements on small molecules, ωB97M-V missed three of our five marks. Its reaction enthalpies are off by 7 kJ/mol on average (8%) in 27 cases with no transition metal, which passed, and by 20 (24%) in 14 with one, which missed. Its 16 rates of abstraction are off threefold on average, which passed. Its 12 other rates are off twentyfold, and their changes between like cases by 106%, which missed. The worst are its only two of transition metals: Ti(NMe2)4 with NH3 is ten million times too slow, for no known reason, and Fe(CO)4 with H2, which changes spin, 20,000 times too fast. Its 20 activation energies are off by 7 kJ/mol (42%), which missed. In that order CCSD(T), which lacks that Ti case, is off by 6%, 16%, elevenfold, eightfold and 21%. Four more cases have no calculated rate. Nearly all the rates are of silanes and germanes, and none is of Mo, W, Ru, Rh or Ir, nor of an exchange between centres, a silylation, an addition to an oxo or a transfer of O."], "members": [{"member": "MoOCl4 + BCl3 → Mo(BCl2O)Cl5", "note": "Its own record has doubts.", "ωB97M-V": 48.2, "PW6B95-D3(BJ)": 18.5, "PBE0-D3(BJ)": 21.8, "r²SCAN-D4": 5.8}, {"member": "MoOCl4 + BH3 → MoH(BH2O)Cl4", "note": "Its own record has doubts.", "ωB97M-V": -36.2, "PW6B95-D3(BJ)": -41.6, "PBE0-D3(BJ)": -42.1, "r²SCAN-D4": -30.3}, {"member": "MoOCl4 + CH3OH → Mo(CH3O)(OH)Cl4", "note": "Its own record has doubts.", "ωB97M-V": 18.7, "PW6B95-D3(BJ)": 5.6, "PBE0-D3(BJ)": 4.3, "r²SCAN-D4": -15.5}, {"member": "MoOCl4 + H2 → MoH(OH)Cl4", "note": "Its own record has doubts.", "ωB97M-V": 66.9, "PW6B95-D3(BJ)": 70.1, "PBE0-D3(BJ)": 61.5, "r²SCAN-D4": 79.6}, {"member": "MoOCl4 + H2O → Mo(OH)2Cl4", "note": "Its own record has doubts.", "ωB97M-V": 62.6, "PW6B95-D3(BJ)": 52.9, "PBE0-D3(BJ)": 50.9, "r²SCAN-D4": 32.3}, {"member": "MoOCl4 + H2S → Mo(OH)(SH)Cl4", "note": "Its own record has doubts.", "ωB97M-V": 90.5, "PW6B95-D3(BJ)": 68.3, "PBE0-D3(BJ)": 66.6, "r²SCAN-D4": 64.5}, {"member": "MoOCl4 + HBr → Mo(OH)BrCl4", "note": "Its own record has doubts.", "ωB97M-V": 88.1, "PW6B95-D3(BJ)": 61.9, "PBE0-D3(BJ)": 61.5, "r²SCAN-D4": 53.1}, {"member": "MoOCl4 + HCOOH → Mo(HCOO)(OH)Cl4", "note": "Its own record has doubts.", "ωB97M-V": 92.1, "PW6B95-D3(BJ)": 76.9, "PBE0-D3(BJ)": 77.0, "r²SCAN-D4": 56.4}, {"member": "MoOCl4 + HCl → Mo(OH)Cl5", "note": "Its own record has doubts.", "ωB97M-V": 93.1, "PW6B95-D3(BJ)": 70.2, "PBE0-D3(BJ)": 69.5, "r²SCAN-D4": 57.0}, {"member": "MoOCl4 + HF → Mo(OH)Cl4F", "note": "Its own record has doubts.", "ωB97M-V": 65.5, "PW6B95-D3(BJ)": 54.2, "PBE0-D3(BJ)": 54.3, "r²SCAN-D4": 26.8}, {"member": "MoOCl4 + HI → Mo(OH)Cl4I", "note": "Its own record has doubts.", "ωB97M-V": 91.7, "PW6B95-D3(BJ)": 59.7, "PBE0-D3(BJ)": 59.6, "r²SCAN-D4": 56.0}, {"member": "MoOCl4 + N2H4 → Mo(NH2NH)(OH)Cl4", "note": "Its own record has doubts.", "ωB97M-V": -22.8, "PW6B95-D3(BJ)": -27.0, "PBE0-D3(BJ)": -25.7, "r²SCAN-D4": -32.8}, {"member": "MoOCl4 + NH3 → Mo(NH2)(OH)Cl4", "note": "Its own record has doubts.", "ωB97M-V": 78.4, "PW6B95-D3(BJ)": 68.5, "PBE0-D3(BJ)": 66.7, "r²SCAN-D4": 59.5}, {"member": "MoOCl4 + SiH2Cl2 → Mo(SiH2ClO)Cl5", "note": "Its own record has doubts.", "ωB97M-V": 66.3, "PW6B95-D3(BJ)": 39.1, "PBE0-D3(BJ)": 44.2, "r²SCAN-D4": 30.9}, {"member": "MoOCl4 + SiH3N(CH3)2 → Mo(N(CH3)2)(SiH3O)Cl4", "note": "Its own record has doubts.", "ωB97M-V": -33.9, "PW6B95-D3(BJ)": -51.3, "PBE0-D3(BJ)": -43.9, "r²SCAN-D4": -56.3}, {"member": "MoOCl4 + SiH4 → MoH(SiH3O)Cl4", "note": "Its own record has doubts.", "ωB97M-V": 0.1, "PW6B95-D3(BJ)": -0.5, "PBE0-D3(BJ)": 0.6, "r²SCAN-D4": 11.5}], "agreement": {"margin": 4.0, "all methods": {"on_each_member's_sign": {"agree": 14, "disagree": 1, "too_close_to_tell": 1}, "on_each_pair's_order": {"agree": 90, "disagree": 12, "too_close_to_tell": 18}}, "PW6B95-D3(BJ) against ωB97M-V": {"on_each_member's_sign": {"agree": 15, "disagree": 0, "too_close_to_tell": 1}, "on_each_pair's_order": {"agree": 96, "disagree": 4, "too_close_to_tell": 20}, "mean_difference": -15.2, "mean_absolute_difference_as_percent_of_the_mean_size": 26.2, "mean_absolute_difference_in_changes_between_members_as_percent_of_their_mean_size": 24.1}, "PBE0-D3(BJ) against ωB97M-V": {"on_each_member's_sign": {"agree": 15, "disagree": 0, "too_close_to_tell": 1}, "on_each_pair's_order": {"agree": 98, "disagree": 2, "too_close_to_tell": 20}, "mean_difference": -15.2, "mean_absolute_difference_as_percent_of_the_mean_size": 25.5, "mean_absolute_difference_in_changes_between_members_as_percent_of_their_mean_size": 21.5}, "r²SCAN-D4 against ωB97M-V": {"on_each_member's_sign": {"agree": 14, "disagree": 1, "too_close_to_tell": 1}, "on_each_pair's_order": {"agree": 91, "disagree": 9, "too_close_to_tell": 20}, "mean_difference": -23.2, "mean_absolute_difference_as_percent_of_the_mean_size": 45.1, "mean_absolute_difference_in_changes_between_members_as_percent_of_their_mean_size": 37.8}}}, {"quantity": "the enthalpy of the fastest path's highest saddle over the free reactants at 298 K, in kJ/mol", "methods_and_checks": ["Single points in def2-TZVPD in PySCF, on ωB97X-D3(BJ) structures (or in a few cases ωB97X-V's) that the learned potential OrbMol-v2 proposed, with harmonic thermal terms. Each is one reaction of free molecules in the gas, which was listed by rule, and the pair may react faster in another way. Against measurements on small molecules, ωB97M-V missed three of our five marks. Its reaction enthalpies are off by 7 kJ/mol on average (8%) in 27 cases with no transition metal, which passed, and by 20 (24%) in 14 with one, which missed. Its 16 rates of abstraction are off threefold on average, which passed. Its 12 other rates are off twentyfold, and their changes between like cases by 106%, which missed. The worst are its only two of transition metals: Ti(NMe2)4 with NH3 is ten million times too slow, for no known reason, and Fe(CO)4 with H2, which changes spin, 20,000 times too fast. Its 20 activation energies are off by 7 kJ/mol (42%), which missed. In that order CCSD(T), which lacks that Ti case, is off by 6%, 16%, elevenfold, eightfold and 21%. Four more cases have no calculated rate. Nearly all the rates are of silanes and germanes, and none is of Mo, W, Ru, Rh or Ir, nor of an exchange between centres, a silylation, an addition to an oxo or a transfer of O."], "members": [{"member": "MoOCl4 + BCl3 → Mo(BCl2O)Cl5", "note": "Its own record has doubts.", "ωB97M-V": 56.9, "PW6B95-D3(BJ)": 47.8, "PBE0-D3(BJ)": 49.9, "r²SCAN-D4": 47.2}, {"member": "MoOCl4 + BH3 → MoH(BH2O)Cl4", "note": "Its own record has doubts.", "ωB97M-V": 11.7, "PW6B95-D3(BJ)": 0.7, "PBE0-D3(BJ)": -1.0, "r²SCAN-D4": -5.1}, {"member": "MoOCl4 + CH3OH → Mo(CH3O)(OH)Cl4", "note": "Its own record has doubts.", "ωB97M-V": 96.3, "PW6B95-D3(BJ)": 84.4, "PBE0-D3(BJ)": 80.3, "r²SCAN-D4": 59.7}, {"member": "MoOCl4 + H2 → MoH(OH)Cl4", "note": "Its own record has doubts.", "ωB97M-V": 214.3, "PW6B95-D3(BJ)": 215.0, "PBE0-D3(BJ)": 202.2, "r²SCAN-D4": 207.8}, {"member": "MoOCl4 + H2O → Mo(OH)2Cl4", "note": "Its own record has doubts.", "ωB97M-V": 123.2, "PW6B95-D3(BJ)": 114.0, "PBE0-D3(BJ)": 108.9, "r²SCAN-D4": 90.8}, {"member": "MoOCl4 + H2S → Mo(OH)(SH)Cl4", "note": "Its own record has doubts.", "ωB97M-V": 138.4, "PW6B95-D3(BJ)": 118.0, "PBE0-D3(BJ)": 109.5, "r²SCAN-D4": 102.3}, {"member": "MoOCl4 + HBr → Mo(OH)BrCl4", "note": "Its own record has doubts.", "ωB97M-V": 115.5, "PW6B95-D3(BJ)": 95.7, "PBE0-D3(BJ)": 89.3, "r²SCAN-D4": 79.1}, {"member": "MoOCl4 + HCOOH → Mo(HCOO)(OH)Cl4", "note": "Its own record has doubts.", "ωB97M-V": 105.5, "PW6B95-D3(BJ)": 91.7, "PBE0-D3(BJ)": 91.2, "r²SCAN-D4": 70.6}, {"member": "MoOCl4 + HCl → Mo(OH)Cl5", "note": "Its own record has doubts.", "ωB97M-V": 119.2, "PW6B95-D3(BJ)": 102.0, "PBE0-D3(BJ)": 95.2, "r²SCAN-D4": 82.1}, {"member": "MoOCl4 + HF → Mo(OH)Cl4F", "note": "Its own record has doubts.", "ωB97M-V": 110.8, "PW6B95-D3(BJ)": 100.9, "PBE0-D3(BJ)": 98.5, "r²SCAN-D4": 74.2}, {"member": "MoOCl4 + HI → Mo(OH)Cl4I", "note": "Its own record has doubts.", "ωB97M-V": 123.8, "PW6B95-D3(BJ)": 99.2, "PBE0-D3(BJ)": 93.5, "r²SCAN-D4": 87.0}, {"member": "MoOCl4 + N2H4 → Mo(NH2NH)(OH)Cl4", "note": "Its own record has doubts.", "ωB97M-V": 41.2, "PW6B95-D3(BJ)": 37.9, "PBE0-D3(BJ)": 33.3, "r²SCAN-D4": 25.4}, {"member": "MoOCl4 + NH3 → Mo(NH2)(OH)Cl4", "note": "Its own record has doubts.", "ωB97M-V": 154.1, "PW6B95-D3(BJ)": 145.6, "PBE0-D3(BJ)": 138.3, "r²SCAN-D4": 130.9}, {"member": "MoOCl4 + SiH2Cl2 → Mo(SiH2ClO)Cl5", "note": "Its own record has doubts.", "ωB97M-V": 115.3, "PW6B95-D3(BJ)": 92.8, "PBE0-D3(BJ)": 97.2, "r²SCAN-D4": 90.6}, {"member": "MoOCl4 + SiH3N(CH3)2 → Mo(N(CH3)2)(SiH3O)Cl4", "note": "Its own record has doubts.", "ωB97M-V": 73.1, "PW6B95-D3(BJ)": 56.6, "PBE0-D3(BJ)": 65.4, "r²SCAN-D4": 54.9}], "agreement": {"margin": 4.0, "all methods": {"on_each_member's_sign": {"agree": 14, "disagree": 1}, "on_each_pair's_order": {"agree": 86, "disagree": 4, "too_close_to_tell": 15}}, "PW6B95-D3(BJ) against ωB97M-V": {"on_each_member's_sign": {"agree": 14, "disagree": 0, "too_close_to_tell": 1}, "on_each_pair's_order": {"agree": 91, "disagree": 2, "too_close_to_tell": 12}, "mean_difference": -13.1, "mean_absolute_difference_as_percent_of_the_mean_size": 12.4, "mean_absolute_difference_in_changes_between_members_as_percent_of_their_mean_size": 15.4}, "PBE0-D3(BJ) against ωB97M-V": {"on_each_member's_sign": {"agree": 14, "disagree": 0, "too_close_to_tell": 1}, "on_each_pair's_order": {"agree": 90, "disagree": 2, "too_close_to_tell": 13}, "mean_difference": -16.5, "mean_absolute_difference_as_percent_of_the_mean_size": 15.5, "mean_absolute_difference_in_changes_between_members_as_percent_of_their_mean_size": 16.1}, "r²SCAN-D4 against ωB97M-V": {"on_each_member's_sign": {"agree": 14, "disagree": 1}, "on_each_pair's_order": {"agree": 97, "disagree": 0, "too_close_to_tell": 8}, "mean_difference": -26.8, "mean_absolute_difference_as_percent_of_the_mean_size": 25.1, "mean_absolute_difference_in_changes_between_members_as_percent_of_their_mean_size": 23.1}}}]}